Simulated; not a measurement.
{"property": "segregation of a dopant, solute or vacancy to a planar fault", "host": "Rh", "host_structure": "fcc", "fault": "intrinsic stacking fault on (1 1 1)", "guest": "interstitial N", "series": ["Interstitials at the intrinsic stacking fault on (1 1 1) in fcc Rh"], "definition": "A segregation energy is that of the cell with the guest at a site, less that with it at the reference, 11.0 Å from the fault's middle. A negative one means that the fault binds the guest.", "method": "r²SCAN, with plane waves and PAW, in a fixed periodic cell of 132 sites, in which the faults lie 24 Å apart and the guest 9.3 Å from its images. The learned potential PET-MAD, which knows no charge, relaxed 12 starts, in the empty spheres near the fault and far from it. r²SCAN relaxed every atom from 6 starts, among them the potential's lowest forms, keeping each start's symmetry. The plane waves faded out smoothly about a cutoff of 510 eV, with Gaussian smearing of 0.2 eV, and energies are taken to zero width. It was relaxed on 4×4×1 k-points, and its energy is on 7×7×2. The DFT code's search for lower electronic states ran on each final structure, on the coarser mesh, and included magnetic ones. PBEsol and RPBE repeated the main sites as single points on r²SCAN's structures, at 480 and 480 eV. The structures were scaled by 0.995 for PBEsol and 1.014 for RPBE, which brings the pure host to that functional's own volume. There is no spin–orbit coupling, and no vibration or temperature. Neighbours are listed out to 3.28 Å, or to 1.22 times the nearest one's distance if that is more.", "known_errors": "These segregation energies haven't been checked against measurements. Wider or longer cells, or denser k-meshes, moved the energies of ten substitutional solutes in nonmagnetic elemental metals by 0.005 eV (5%) on average, and at most by 0.02. Larger cells weren't tried in compounds. A search with three times the starts and no symmetry changed one of 13 cases drawn at random, none of them an interstitial, by over 0.01 eV. That was Ni in TiN, by 0.06, which can leave its site in several directions. A metal's expansion is an estimate, corrected by the finer mesh's stress and a guessed stiffness, and can differ by 0.05 Å from its relaxed structure's.", "segregation_energy_on_the_lowest_site_found_in_the_fault's_own_layers_eV": {"r2SCAN": 0.033, "PBEsol": 0.132, "RPBE": 0.104}, "agreement": "The methods agree on the sign. They span 0.099, or 110% of their mean size.", "lowest_site_near_the_fault": {"height_ang": 4.38, "segregation_energy_eV": {"r2SCAN": 0.006, "PBEsol": 0.002, "RPBE": 0.001}}, "sites": [{"height_ang": 0.0, "segregation_energy_eV": {"r2SCAN": 0.033, "PBEsol": 0.132, "RPBE": 0.104}, "r2SCAN": {"neighbours_ang": "6 Rh at 2.007", "bader_charge_e": -0.93, "segregation_on_the_coarser_mesh_eV": -0.028}}, {"height_ang": 0.46, "segregation_energy_eV": {"r2SCAN": 0.062}, "r2SCAN": {"neighbours_ang": "1 Rh at 1.848, 3 Rh at 1.865, 1 Rh at 2.913, 6 Rh at 3.130, 3 Rh at 3.188", "bader_charge_e": -0.79, "segregation_on_the_coarser_mesh_eV": 0.017}}, {"height_ang": 2.22, "segregation_energy_eV": {"r2SCAN": 0.041}, "r2SCAN": {"neighbours_ang": "3 Rh at 2.000, 3 Rh at 2.008", "bader_charge_e": -0.92, "segregation_on_the_coarser_mesh_eV": -0.006}}, {"height_ang": 4.38, "segregation_energy_eV": {"r2SCAN": 0.006, "PBEsol": 0.002, "RPBE": 0.001}, "r2SCAN": {"neighbours_ang": "3 Rh at 1.997, 3 Rh at 2.005", "bader_charge_e": -0.91, "segregation_on_the_coarser_mesh_eV": -0.035}}, {"height_ang": 9.3, "segregation_energy_eV": {"r2SCAN": 0.094}, "r2SCAN": {"neighbours_ang": "4 Rh at 1.861, 9 Rh at 3.168, 3 Rh at 3.208", "bader_charge_e": -0.8, "segregation_on_the_coarser_mesh_eV": 0.1}}, {"height_ang": -10.97, "role": "the reference", "stands_at_eV": 0.0, "r2SCAN": {"neighbours_ang": "6 Rh at 2.001", "bader_charge_e": -0.91}}], "relaxation_volume_at_the_reference_from_the_cell's_pressure_r2SCAN_ang3": 8.6, "clean_fault_r2SCAN": {"energy_mJ_per_m2": 248, "expansion_along_the_normal_ang": 0.0, "volume_for_each_site_ang3": 13.73}, "perfect_crystal_r2SCAN": {"space_group": "Fm-3m (225)", "unstrained_cell_to_which_the_indices_refer": {"a_ang": 3.801, "b_ang": 3.801, "c_ang": 3.801, "alpha": 90.0, "beta": 90.0, "gamma": 90.0}, "bulk_modulus_at_fixed_shape_and_sites_GPa": 281}, "structures_r2SCAN": {"about": "The atoms are those nearest the guest, in Å from it, with z along the fault's normal.", "cell_ang": [[8.063, -4.655, 0.0], [0.0, 9.311, 0.0], [0.0, 0.0, 24.144]], "at_a_height_of_0.0_ang": ["N 0.000 0.000 0.000", "Rh 0.000 -1.632 -1.168", "Rh 1.413 -0.816 1.168", "Rh 1.413 0.816 -1.168", "Rh -1.413 -0.816 1.168", "Rh -1.413 0.816 -1.168", "Rh 0.000 1.632 1.168", "Rh 2.725 1.573 1.125", "Rh 2.725 -1.573 -1.125", "Rh 0.000 -3.146 1.125", "Rh 0.000 3.146 -1.125", "Rh -2.725 1.573 1.125", "Rh -2.725 -1.573 -1.125", "Rh 1.351 -0.780 -3.340", "Rh 0.000 -1.560 3.340", "Rh 1.351 0.780 3.340", "Rh -1.351 -0.780 -3.340", "Rh 0.000 1.560 -3.340", "Rh -1.351 0.780 3.340", "Rh -2.682 3.111 -1.119", "Rh -1.353 3.878 1.119", "Rh 1.353 -3.878 -1.119", "Rh 2.682 -3.111 1.119", "Rh 2.700 1.559 -3.337", "Rh 2.700 -1.559 3.337", "Rh 0.000 -3.118 -3.337", "Rh 0.000 3.118 3.337", "Rh -2.700 1.559 -3.337", "Rh -2.700 -1.559 3.337"], "at_the_reference": ["N 0.000 0.000 0.000", "Rh -1.410 -0.814 -1.164", "Rh 1.410 0.814 1.164", "Rh 0.000 1.628 -1.164", "Rh 1.410 -0.814 -1.164", "Rh 0.000 -1.628 1.164", "Rh -1.410 0.814 1.164", "Rh -2.726 -1.574 1.118", "Rh 2.726 -1.574 1.118", "Rh 0.000 3.148 1.118", "Rh 2.727 1.574 -1.121", "Rh 0.000 -3.149 -1.121", "Rh -2.727 1.574 -1.121", "Rh 0.000 0.000 3.360", "Rh 0.000 0.000 -3.362", "Rh 1.355 -3.881 1.100", "Rh -2.683 3.114 1.100", "Rh -1.356 3.880 -1.102", "Rh 2.683 -3.114 -1.102", "Rh 1.340 2.335 3.315", "Rh 2.693 -0.007 3.315", "Rh -1.352 -2.328 3.315", "Rh 1.352 -2.328 3.315", "Rh -2.693 -0.007 3.315", "Rh -1.340 2.335 3.315", "Rh 1.352 2.328 -3.316", "Rh 2.692 0.007 -3.316", "Rh -1.340 -2.335 -3.316", "Rh 1.340 -2.335 -3.316", "Rh -2.692 0.007 -3.316"]}, "run_times": ["r²SCAN relaxation of the perfect crystal, in the DFT code (1 atoms): 13 s on 8 vCPUs (AMD EPYC).", "r²SCAN relaxation of a fault, with single points of it and of the perfect crystal, in the DFT code (11 atoms): 267 s on 16 vCPUs (AMD EPYC).", "a search of a guest's sites and forms on the learned potential PET-MAD (132 atoms): 47 s on 16 vCPUs (AMD EPYC).", "r²SCAN runs of the wide cell without a guest, in the DFT code, 2 runs (132 atoms): 97 to 260 s each on 16 vCPUs (AMD EPYC).", "r²SCAN relaxation and single point of a guest at one site, in the DFT code, 6 runs (133 atoms): 1,430 to 2,515 s each on 16 vCPUs (AMD EPYC, Intel Xeon).", "PBEsol search for the perfect crystal's volume, in the DFT code (1 atoms): 7 s on 8 vCPUs (AMD EPYC).", "PBEsol single points on r²SCAN's structures, in the DFT code, 3 runs (133 atoms): 493 to 1,327 s each on 16 vCPUs (AMD EPYC).", "RPBE search for the perfect crystal's volume, in the DFT code (1 atoms): 8 s on 8 vCPUs (AMD EPYC).", "RPBE single points on r²SCAN's structures, in the DFT code, 3 runs (133 atoms): 681 to 1,184 s each on 16 vCPUs (AMD EPYC)."]}